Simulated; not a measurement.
{"property": "how strain changes a point defect's energies", "host": "bixbyite Sc2O3", "formula": "Sc2O3", "defect": "Zr on a site of Sc paired with a vacancy of Sc", "symbol": "Zr_Sc–v_Sc", "method": "Plane-wave PAW DFT, in a supercell of 160 sites with one k-point away from Γ, Gaussian smearing of 0.01 eV and no symmetry, at 0 K and without vibrations, dispersion or spin–orbit coupling. Each charge starts from its own lowest site, structure and spin, which a search of many sites, rebonded shapes and random moves had found in r²SCAN and HSE06, without strain and with an older build. HSE06 relaxed the atoms to 0.005 eV/Å without strain, and to 0.01 at each strain of the series. DD-r²SCAN and r²SCAN each moved the atoms again, without strain. Each method has its own lattice and elastic constants, and its cutoff's middle is 510 eV in HSE06, 570 eV in DD-r²SCAN and 570 eV in r²SCAN. DD-r²SCAN is a dielectric-dependent global hybrid on r²SCAN, whose 23.5% of exact exchange is the inverse of r²SCAN's optical permittivity. Each relaxed cell was searched for lower electronic states. A strained one starts from the unstrained structure and magnetic order, so another form may come lower under strain. Dipoles come from the stress less the perfect supercell's, averaged over the defect's own symmetry. Charged formation energies have Kumagai and Oba's correction, with r²SCAN's static permittivity and its slope in the strain. Their dipoles take the band edge's own slope, in place of the program's estimated offset.", "known_error": "Against measurements, and as a share of their mean size, HSE06 missed the volumes of 12 dopants in Si, Ge, GaAs and diamond by 20% on average, the pressure shifts of 16 levels in Si, Ge, GaAs and InP by 19%, and the traceless dipoles of 6 defects in Si and diamond by 26%, with every clear sign right. Most of those levels' shifts are largely the band's own. No other host was checked, and so no oxide or nitride.", "definitions": "Strain and stress are positive in tension. The conventional cell's a lies along x and its b in the plane of x and y, and tensors are listed as xx, yy, zz, yz, xz and xy. The elastic dipole is minus the formation energy's slope in the strain, with the atoms' chemical potentials fixed. The relaxation volume is that energy's slope in the pressure, where 1 Å³ is 6.24 meV/GPa. It's the crystal's change of volume at a fixed number of sites. An atom's listed neighbours are only its nearest, and may leave out bonds that are over about a tenth longer. So these volumes and the series leave out the new site that a vacancy's atom may take elsewhere, which its formation volume and enthalpy would include. A charged defect's values depend on where its electrons go, and have the Fermi level tied to the valence band's top unless they name the conduction band. Where a strain splits either edge, dipoles and slopes take its mean, while the series takes the highest valence state and the lowest conduction one. Under biaxial strain the crystal is a film on the named plane with a free face, and under uniaxial stress a bar along the named direction with free sides, both by linear elasticity. Slopes are for the printed orientation under each equivalent plane or direction. The series takes at each sign the one that lowers the energy most, as if the defect could turn. The values hold only for the printed form and its copies under the host's symmetry. Any form on an unlike site or along an unlike bond wasn't strained, though it can lie close in energy and have slopes of the other sign.", "notes": ["By the search it can also take the charge +1 and +2, at which it wasn't strained."], "host_crystal": {"space_group": "Ia-3", "a_b_c_Å": {"HSE06": [9.825, 9.825, 9.825], "DD-r²SCAN": [9.799, 9.799, 9.799], "r²SCAN": [9.834, 9.834, 9.834]}, "volume_per_atom_Å3": {"HSE06": 11.85, "DD-r²SCAN": 11.76, "r²SCAN": 11.89}, "bulk_modulus_GPa": {"HSE06": 182, "DD-r²SCAN": 192, "r²SCAN": 182}, "elastic_constants_in_HSE06_GPa": {"C11": 292, "C12": 128, "C44": 95}, "band_gap_eV": {"HSE06": 5.71, "DD-r²SCAN": 6.73, "r²SCAN": 4.44}, "gap_under_pressure_meV_per_GPa": {"HSE06": 8.1, "DD-r²SCAN": 8.1, "r²SCAN": 8.3}, "dipole_to_add_per_unit_charge_for_the_conduction_band_in_HSE06_eV": [1.5, 1.5, 1.5, 0.0, 0.0, 0.0]}, "states": [{"charge": -2, "net_spin_μB": 0, "structure_in_HSE06": {"point_group_within_0.1_Å": "1", "in_words": "One Zr has 6 O at 1.97 to 2.20 Å, and lies on a site of Sc, which in the perfect crystal has 6 neighbours at a mean 2.12 Å. A site of Sc, which in the perfect crystal has 6 neighbours at a mean 2.12 Å, is empty, with 6 O at 2.37 to 2.40 Å from its middle.", "nearest_atoms_Å": ["Zr 0.01 -1.03 -1.20", "O -1.40 -0.53 0.08", "O 1.55 -0.11 -0.21", "O 0.88 -2.63 -0.19", "O -0.92 -2.57 -2.33", "O 1.26 -0.34 -2.83", "O -1.37 0.11 -2.46", "O 1.12 -0.38 2.77", "O -1.15 2.44 -0.38", "O -1.59 2.16 2.60", "O 1.40 2.60 2.33"]}, "Bader_charges_and_volumes_in_HSE06": "Zr +2.67 e and 10.3 Å³; the perfect host's O -1.43 e and 14.1 Å³; the perfect host's Sc +2.14 e and 8.4 Å³", "elastic_dipole_eV": {"HSE06": [10.7, 10.7, 10.3, -3.0, -2.5, 2.4], "DD-r²SCAN": [11.0, 10.8, 10.4, -3.4, -2.7, 2.6], "r²SCAN": [10.3, 10.1, 9.7, -3.1, -2.5, 2.4]}, "relaxation_volume_Å3": {"HSE06": 9.3, "DD-r²SCAN": 9.0, "r²SCAN": 8.8}, "relaxation_volume_with_the_Fermi_level_at_the_conduction_band_Å3": {"HSE06": 6.7, "DD-r²SCAN": 6.4, "r²SCAN": 6.2}, "slopes_of_the_formation_energy": {"meV_per_%_of_biaxial_strain": {"(0 0 1)": {"HSE06": -124, "DD-r²SCAN": -125, "r²SCAN": -116}, "(0 1 0), (1 0 0)": {"HSE06": -116, "DD-r²SCAN": -116, "r²SCAN": -107}}, "meV_per_%_of_strain_under_uniaxial_stress": {"[1 1 0]": {"HSE06": -77, "DD-r²SCAN": -81, "r²SCAN": -74}, "[1 -1 0]": {"HSE06": -18, "DD-r²SCAN": -15, "r²SCAN": -15}, "[1 0 -1]": {"HSE06": -75, "DD-r²SCAN": -79, "r²SCAN": -72}, "[1 0 1]": {"HSE06": -13, "DD-r²SCAN": -12, "r²SCAN": -11}, "[0 1 -1]": {"HSE06": -82, "DD-r²SCAN": -85, "r²SCAN": -79}, "[0 1 1]": {"HSE06": -7, "DD-r²SCAN": -3, "r²SCAN": -2}}}}], "agreement_of_the_methods": "Each of the defect's volumes and slopes has 3 methods. Of the 9 that aren't close to zero, they agree on every sign, and their range is a median 8% of the largest size.", "series_in_HSE06": {"hydrostatic_pressure": {"volume_change_%": [-1.5, 0.0, 1.5], "pressure_GPa": [2.83, 0.0, -2.64], "band_gap_eV": [5.734, 5.712, 5.69], "charge_-2": {"change_in_formation_energy_meV": [153, 0, -162], "mean_distance_from_Zr_to_its_6_nearest_O_Å": [2.091, 2.098, 2.106], "mean_distance_from_an_empty_site_of_Sc_to_its_neighbours_Å": [2.365, 2.392, 2.419]}}, "biaxial_strain_on_(0 0 1)_unless_another_is_named": {"strain_%": [-2.0, -1.0, 0.0, 1.0, 2.0], "stress_GPa": [-6.55, -3.17, 0.0, 2.97, 5.76], "volume_change_per_unit_strain": 1.13, "band_gap_eV": [5.673, 5.697, 5.712, 5.649, 5.582], "rise_of_the_valence_top_beyond_its_mean_slope_meV": [67, 31, 0, 46, 92], "charge_-2": {"plane": ["(1 0 0)", "(1 0 0)", null, "(0 0 1)", "(0 0 1)"], "change_in_formation_energy_meV": [30, 38, 0, -227, -478], "mean_distance_from_Zr_to_its_6_nearest_O_Å": [2.091, 2.095, 2.098, 2.106, 2.113], "mean_distance_from_an_empty_site_of_Sc_to_its_neighbours_Å": [2.35, 2.371, 2.392, 2.413, 2.433]}}, "uniaxial_stress_along_[1 1 0]_unless_another_is_named": {"strain_%": [-1.0, 0.0, 1.0], "stress_GPa": [-2.39, 0.0, 2.29], "volume_change_per_unit_strain": 0.43, "band_gap_eV": [5.704, 5.712, 5.688], "rise_of_the_valence_top_beyond_its_mean_slope_meV": [15, 0, 18], "charge_-2": {"direction": ["[0 1 1]", null, "[0 1 -1]"], "change_in_formation_energy_meV": [-30, 0, -120], "mean_distance_from_Zr_to_its_6_nearest_O_Å": [2.098, 2.098, 2.101], "mean_distance_from_an_empty_site_of_Sc_to_its_neighbours_Å": [2.385, 2.392, 2.402]}}}, "run_times": ["HSE06 relaxation and search for lower states of the perfect supercell, in the DFT code (160 atoms): 33 s on one H200.", "HSE06 relaxation and search for lower states, in the DFT code (159 atoms): 53 s on one H100.", "HSE06 relaxations and searches for lower states under strain of the perfect supercell, in the DFT code, 5 runs (160 atoms): 65 to 115 s each on one H200.", "HSE06 relaxations and searches for lower states under strain, in the DFT code (159 atoms): 229 s on one H100.", "DD-r²SCAN relaxation and search for lower states of the perfect supercell, in the DFT code (160 atoms): 51 s on one H200.", "DD-r²SCAN relaxation and search for lower states, in the DFT code (159 atoms): 51 s on one H100.", "r²SCAN relaxation and search for lower states of the perfect supercell, in the DFT code (160 atoms): 311 s on 8 vCPUs (AMD EPYC).", "r²SCAN relaxation and search for lower states, in the DFT code (159 atoms): 502 s on 8 vCPUs (AMD EPYC 9755)."]}